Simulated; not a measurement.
{"reaction": "Sc(OH)2Br + H2O → Sc(OH)3 + HBr", "what": "Protolysis in the gas: the OH of H2O takes the place of Br on Sc, and that leaves with its H.", "about": "One reaction of two uncharged molecules in the gas. The first is a precursor for atomic layer or chemical vapour deposition, a fragment of one or the product of its earlier exchanges, and the other a co-reactant, etchant, by-product or radical that it may meet. Such reactions run where doses overlap, and are only analogues of those on a surface. The reaction was listed by rule, so the same pair may react faster in another way, and its molecules may never have been made. Each is taken as a monomer, though some, such as BH3 and many of Al's, dimerise. Formulas show which atoms are joined, and no multiple bonds.", "method": {"program": "PySCF 2.15.1, in Gaussian basis sets with density fitting. Elements beyond Kr have scalar-relativistic core potentials, and lighter ones no relativity.", "search": "The learned potential OrbMol-v2 searched each molecule's shapes, conformers and spins. It sought the path from random guesses with the bonds half made, and by drawing the free molecules together, and followed each saddle down on both sides. Isomers of one complex are taken to interconvert freely.", "structures": "The lowest few forms of each molecule and the lowest path's saddles were relaxed in ωB97X-D3(BJ), in def2-TZVP with def2-SVP on C and H. So were that path's intermediates, and the reactants' complex and the deepest one where the potential binds them by over 34 kJ/mol, in one whole spin. That functional also gave the harmonic vibrations (by finite differences), the dipoles, the Mayer bond orders and the Hirshfeld charges, whose free atoms are spherical, spin-restricted Hartree–Fock ones.", "energies": "Single points on those structures in def2-TZVPD, with no counterpoise correction. ωB97M-V is the main method, and each molecule has the spin that is lowest in it. Open shells are unrestricted, and so is a singlet saddle, pair's complex or molecule with a partly filled d shell, where ωB97X-D3(BJ) finds that lower. Those states were tested for stability only in that functional, from which the others start. The d⁰ molecules of Cr, Ru and Os were tested too, unless a doubt says otherwise, but are taken as open shells only where all four functionals prefer that by 8 kJ/mol or more, since exact exchange favours it. Other singlet molecules are restricted and untested. r²SCAN has no exact exchange, and usually puts barriers too low. Spin–orbit coupling is left out, but for the levels of free O, OH and halogen atoms, which are from separate first-order PBE0 runs in our DFT code.", "CCSD(T)": "On restricted Hartree–Fock orbitals with a frozen core, in def2-TZVPP, plus MP2's change on going to def2-QZVPP. It isn't extrapolated to a complete basis. Transition metals' outer s and p shells, and the d shells of Ga to Br and In to I, are correlated in these valence bases with no counterpoise correction, which overbinds their saddles and complexes (by up to 26 kJ/mol, or 39%, in a few tests in MP2).", "thermal_terms": "Ideal gases at 1 bar, of rigid rotors with unscaled harmonic vibrations, each in one conformer. The entropy of modes under about 100 cm⁻¹ is damped by Grimme's formula. All the methods share these terms.", "rates": "Transition-state theory from the free reactants over each saddle, with Eckart's tunnelling. That is in series with their meeting, as hard spheres 5 Å across, and with the products' parting, by detailed balance with such a meeting (or for a single product, with its falling apart at kT/h). They're forward rates, in the limit of high pressure, with any complex in a steady state. An error of 10 kJ/mol changes one eightfold at 300 °C. The shared entropies' error can be tenfold too, and isn't in the spread."}, "known_errors": ["Against measurements on small molecules, ωB97M-V missed three of our five marks. Its reaction enthalpies are off by 7 kJ/mol on average (8%) in 27 cases with no transition metal, which passed, and by 20 (24%) in 14 with one, which missed. Its 16 rates of abstraction are off threefold on average, which passed. Its 12 other rates are off twentyfold, and their changes between like cases by 106%, which missed. The worst are its only two of transition metals: Ti(NMe2)4 with NH3 is ten million times too slow, for no known reason, and Fe(CO)4 with H2, which changes spin, 20,000 times too fast. Its 20 activation energies are off by 7 kJ/mol (42%), which missed. In that order CCSD(T), which lacks that Ti case, is off by 6%, 16%, elevenfold, eightfold and 21%. Four more cases have no calculated rate. Nearly all the rates are of silanes and germanes, and none is of Mo, W, Ru, Rh or Ir, nor of an exchange between centres, a silylation, an addition to an oxo or a transfer of O.", "In 47 random cases with a rate, most of them small, a separate search from other random starts gave one over ten times higher in 1 (2%), by 300,000 times, and over ten times lower in 2.", "DFT refines only the potential's lowest saddle for a stage, unless that fails. "], "molecules": {"Sc(OH)2Br": {"spin": "singlet", "reacting_bonds": ["Sc–Br 2.48 Å, order 0.93"], "charges_e": ["Sc +0.78"], "dipole_D": 3.92, "symmetry_number": 2}, "H2O": {"spin": "singlet", "reacting_bonds": ["H–O 0.96 Å, order 1.00"], "dipole_D": 2.05, "symmetry_number": 2}, "Sc(OH)3": {"spin": "singlet", "reacting_bonds": ["Sc–O 1.88 Å, order 0.91"], "charges_e": ["Sc +0.85"], "dipole_D": 0.06, "symmetry_number": 6}, "HBr": {"spin": "singlet", "reacting_bonds": ["H–Br 1.42 Å, order 0.99"], "dipole_D": 0.95, "symmetry_number": 1}}, "reaction_enthalpy_at_298_K_kJ_mol": {"ωB97M-V": 50.0, "PW6B95-D3(BJ)": 52.5, "PBE0-D3(BJ)": 56.8, "r²SCAN-D4": 53.5, "CCSD(T)": 50.3, "range": "6.8 kJ/mol, 13% of their mean size", "signs": "agree"}, "of_which_zero_point_kJ_mol": -10.7, "reaction_entropy_at_298_K_J_mol_K": -4.6, "ωB97M-V_reaction_free_energy_at_1_bar_kJ_mol": {"100 °C": 51.6, "200 °C": 51.8, "300 °C": 51.8, "400 °C": 51.6}, "paths": [{"whole_spin": "singlet", "tries": 76, "path": "The lowest found. A lower one may exist.", "stages": [{"no_barrier": "On the potential the free products can fall together into the reactants' complex with no barrier. ωB97X-D3(BJ) single points at 22 places on that approach, from +0 to -186 kJ/mol over those molecules in their lowest spins, show none over 4 kJ/mol, though one between two of them wouldn't show, and that functional and basis tend to bind more than ωB97M-V does."}], "lowest_complexes_found": [{"what": "the reactants' complex", "enthalpy_over_the_free_reactants_at_298_K_kJ_mol": {"ωB97M-V": -101.0, "PW6B95-D3(BJ)": -96.3, "PBE0-D3(BJ)": -98.8, "r²SCAN-D4": -101.8, "range": "5.5 kJ/mol, 6% of their mean size", "signs": "agree"}, "entropy_at_298_K_J_mol_K": -126.9, "parting": ["Sc–Br 2.52 Å, order 0.82", "H–O 0.97 Å, order 0.94"], "forming": ["Sc–O 2.23 Å, order 0.35", "H–Br 2.80 Å, order 0.04"], "charge_on_the_first_reactants_atoms_e": -0.23}]}], "rates": {"no_saddle": "The methods enter only by the reaction's free energy, so their agreement says nothing of the rate's error.", "°C": [100, 200, 300, 400], "log10_rate_constant_cm3_per_molecule_and_s": {"ωB97M-V": [-16.7, -15.1, -14.1, -13.4], "PW6B95-D3(BJ)": [-17.1, -15.4, -14.3, -13.5], "PBE0-D3(BJ)": [-17.7, -15.9, -14.7, -13.9], "r²SCAN-D4": [-17.2, -15.5, -14.4, -13.6], "CCSD(T)": [-16.7, -15.2, -14.1, -13.4], "range": [1.0, 0.8, 0.6, 0.5]}, "ωB97M-V_log10_chance_per_collision": [-7.4, -5.9, -4.9, -4.2], "ωB97M-V_limited_at_300_°C_by": "the products' parting, so this is only a ceiling, and the need to line up can make the real rate far lower"}, "doubts": ["Some of these results are doubtful; see the notes after them."], "notes_on_the_results": {"doubts": ["Sc(OH)3 has an imaginary mode, of 88i cm⁻¹, which is counted as real. A lower structure may lie near."]}, "run_times": ["search over shapes, conformers and spins, with the learned potential OrbMol-v2, 4 runs (2 to 7 atoms): 13 to 24 s each on 4 vCPUs (AMD EPYC, Intel Xeon).", "ωB97X-D3(BJ) relaxations and vibrations, and single points in four functionals, in PySCF, 2 runs (6 to 7 atoms): 109 to 207 s each on 8 vCPUs (AMD EPYC).", "ωB97X-D3(BJ) relaxations and vibrations, and single points in four functionals, in PySCF, 2 runs (2 to 3 atoms): 10 to 18 s each on 4 vCPUs (AMD EPYC).", "search for a reaction's path, with the learned potential OrbMol-v2 (9 atoms): 164 s on 16 vCPUs (AMD EPYC).", "ωB97X-D3(BJ) single points along a path, in PySCF (9 atoms): 242 s on 8 vCPUs (Intel Xeon).", "ωB97X-D3(BJ) relaxation of a complex, its vibrations, and single points in four functionals, in PySCF (9 atoms): 297 s on 8 vCPUs (AMD EPYC).", "CCSD(T) in a triple-zeta basis, and MP2 in that and a quadruple-zeta one, in PySCF, 2 runs (6 to 7 atoms): 134 to 380 s each on 8 vCPUs (AMD EPYC).", "CCSD(T) in a triple-zeta basis, and MP2 in that and a quadruple-zeta one, in PySCF, 2 runs (2 to 3 atoms): 5 to 6 s each on 4 vCPUs (AMD EPYC)."]}